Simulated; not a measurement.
{"property": "nucleation of a metal on a surface: a small cluster, flat against heaped", "metal": "Mg", "atoms": 3, "substrate": "bare β-Mo₂N(001)", "series": ["Mg clusters on bare β-Mo₂N(001), by the number of atoms", "Clusters of 3 atoms on bare β-Mo₂N(001), by the metal", "Clusters of 3 Mg atoms, by the substrate"], "slab": "The slab was cut from the bulk crystal, with 4 atomic layers. The lowest 2 are held at the bulk's places. Its cell has 96 atoms. In r²SCAN+rVV10 this slab is slightly lower with weak magnetic moments, which may be an artefact of the functional.", "method": "Plane-wave PAW DFT, with a dipole correction, a 3×3 k-mesh and 0.15 eV of Gaussian smearing, from which the energies are extrapolated to none. PBEsol (cutoff 510 eV) chose the structures. r²SCAN+rVV10 (510 eV) and RPBE (510 eV) relaxed those again wherever they give a value, with no wider search. All are on r²SCAN+rVV10's lattice. In the DFT code each final energy had a search for lower electronic states with collinear spins, which doesn't try every magnetic order. There is no spin–orbit, zero-point or thermal term, and no vibrations were calculated. The free atom is in each method's lowest state, which needn't be the real atom's.", "search": "The learned potentials PET-MAD-S v1.6.0 and PET-OMat-S v1.0.0 (with D3) and a third one relaxed 370 random, grown and altered starts, and any that split or came within 4.3 Å of its periodic image was dropped. PBEsol at 450 eV on a 2×2 k-mesh shifted off Γ began to relax 16 of their low structures, and went on with 11, of which 4 had the full settings. A potential also chose some of the relaxations' steps, but every structure here ends on DFT's own forces (at most 0.06 eV/Å, or 0.08 in the other relaxed methods).", "definitions": "A cluster is heaped if an atom sits on top of others, or stands over 1.2 Å above one and clearly further from the slab, so an upright one counts. Any other is called flat, and can be tilted, puckered or even three-dimensional. Either may be a saddle. One under which a bond of the slab has parted counts apart, as reacted. Reactions, alloying and defects weren't searched for. But for their difference, the energies are of the lower of flat and heaped, and a positive binding is a gain.", "known_errors": "This method missed our own marks against measurements. In r²SCAN+rVV10, dimers' binding on metals had a median error of 47% (0.09 eV; always guessing the measured median gives 34%), too strong in 6 of 14, with the right sign in 10 of 11 changes over 0.1 eV. Lone atoms' binding, nearly all on metals, had a median error of 26% (0.53 eV; always guessing the measured median gives 15%), too strong in 21 of 26, with the right sign in 48 of 62 changes over 0.1 eV. Whether the flat cluster of six is the lower gave the observed wetting in 50 of 59 pairs, and wrongly said 'wets' in 9 and 'does not wet' in 0, while guessing that metals alone are wetted gets 50. No nitride, silica or passivated face was among these. A search of twice the effort from another seed, on 25 random pairs of this sort, ended over 0.1 eV lower for 8 of 129 structures and as much higher for 1 (by at most 1.2 eV, or 11% of that one's binding against free atoms). It found 6 forms that the first hadn't, and missed 3. With a denser mesh (and a metal one layer thicker) or a wider sheet, the binding per atom of 12 clusters of four against free atoms moved by at most 0.09 eV (2%). Heaped less flat moved by at most 0.11 eV (10% of its mean size), but for one case whose new search missed the lowest heap, by 2.0 eV.", "doubts": ["Some of these results are doubtful; see the notes after them."], "energies_eV": {"binding per atom, against lone adatoms": {"PBEsol": 0.22, "r²SCAN+rVV10": 0.25, "RPBE": 0.25}, "binding of the last atom, against a lone adatom": {"PBEsol": 0.41, "r²SCAN+rVV10": 0.41, "RPBE": 0.45}, "energy per atom over the bulk metal": {"PBEsol": -0.34, "r²SCAN+rVV10": -0.3, "RPBE": -0.07}, "binding per atom, against free atoms": {"PBEsol": 2.06, "r²SCAN+rVV10": 2.12, "RPBE": 1.41}}, "agreement_on_the_sign": {"binding per atom, against lone adatoms": "all 3 methods agree"}, "forms_not_found": {"heaped": "Of the heaped structures that PBEsol followed, 4 became flat and 3 fell apart."}, "structures_in_PBEsol": {"surface_cell_ang": [[12.01, 0.0], [0.0, 12.01]], "flat": {"shape": "planar", "raised_atoms": 0, "distances_between_neighbours_ang": [3.09, 3.1], "each_atom's_nearest_in_the_slab_ang": ["Mo 2.84, Mo 2.88, Mo 2.90, Mo 2.92", "Mo 2.84, Mo 2.88, Mo 2.90, Mo 2.92", "N 2.10"], "heights_over_the_clean_slab's_highest_atom_but_H_ang": [1.66, 1.66, 1.85], "largest_move_of_a_slab_atom_but_H_ang": 0.25, "bader_charge_e": 2.85, "atoms'_Hirshfeld_moments_muB": [0.0, 0.0, 0.0], "moment_of_the_cell_muB": 0.0, "work_function_eV": 3.61, "binding_within_the_cluster_lifted_off_and_frozen_eV": 0.49, "binding_of_that_frozen_cluster_to_the_slab_eV": 5.69, "distance_to_its_periodic_image_ang": 8.9, "atoms_from_its_middle_ang": ["Mg 0.95 -2.02 -0.06", "Mg -2.02 0.95 -0.06", "Mg 1.07 1.07 0.12"], "nearest_slab_atoms_ang": ["N 0.96 0.96 -1.97", "Mo -0.61 -0.61 -1.98", "Mo -3.56 2.44 -1.99", "Mo 2.44 -3.56 -1.99", "Mo 2.46 -0.55 -2.05", "Mo -0.55 2.46 -2.05", "Mo -3.55 -0.53 -2.06", "Mo -0.53 -3.55 -2.05", "Mo 2.52 2.52 -2.00"]}}, "lone_adatom": {"binding_against_the_free_atom_eV": {"PBEsol": 1.84, "r²SCAN+rVV10": 1.86, "RPBE": 1.15}, "in_PBEsol": {"each_atom's_nearest_in_the_slab_ang": ["Mo 2.87, Mo 2.87, Mo 2.88, Mo 2.89"], "heights_over_the_clean_slab's_highest_atom_but_H_ang": [1.63], "largest_move_of_a_slab_atom_but_H_ang": 0.07, "bader_charge_e": 0.91, "atoms'_Hirshfeld_moments_muB": [0.0], "moment_of_the_cell_muB": 0.0, "work_function_eV": 3.79}}, "free_atom's_unpaired_electrons": {"PBEsol": 0.0, "r²SCAN+rVV10": 0.0, "RPBE": 0.0}, "bulk_metal_cohesive_energy_eV": {"PBEsol": 1.72, "r²SCAN+rVV10": 1.82, "RPBE": 1.33}, "clean_slab_in_PBEsol": {"work_function_eV": 3.91}, "other_runs": "Those of the lone adatom, the clean slab and the other references are in this pair's record of two atoms, and each smaller cluster's in its own.", "notes_on_the_results": {"doubts": ["The clean slab is magnetic in r²SCAN+rVV10, which may be an artefact, and the energies there include whatever of that magnetism the metal quenches."]}, "run_times": ["relaxations with a learned potential, and not DFT, 3 runs (99 atoms): 1 to 12 s each on one shared H100.", "search for a cluster's structures on the learned potential PET-MAD-S v1.6.0 (99 atoms): 466 s on 8 vCPUs (AMD EPYC).", "search for a cluster's structures on the learned potential PET-OMat-S v1.0.0 (99 atoms): 414 s on 8 vCPUs (AMD EPYC).", "PBEsol points of a first look at a cluster, in the DFT code, 6 runs (99 atoms): 11 to 12 s each on one H100.", "PBEsol points of a first look at a cluster (first steps chosen on PET-OMat-S v1.0.0, corrected to them), in the DFT code, 8 runs (99 atoms): 16 to 25 s each on one H100.", "PBEsol points of a first look at a cluster (first steps chosen on PET-MAD-S v1.6.0, corrected to them), in the DFT code, 2 runs (99 atoms): 21 to 31 s each on one H100.", "PBEsol points that relax a cluster (first steps chosen on PET-OMat-S v1.0.0, corrected to them), in the DFT code, 7 runs (99 atoms): 17 to 37 s each on one H100.", "PBEsol points that relax a cluster (first steps chosen on PET-MAD-S v1.6.0, corrected to them), in the DFT code (99 atoms): 19 s on one H100.", "PBEsol points that relax a cluster, with the search for lower states (first steps chosen on PET-OMat-S v1.0.0, corrected to them), in the DFT code, 2 runs (99 atoms): 43 to 102 s each on one H100.", "PBEsol points that relax a cluster, with the search for lower states (first steps chosen on PET-MAD-S v1.6.0, corrected to them), in the DFT code (99 atoms): 44 s on one H100.", "PBEsol points that relax a cluster, in the DFT code (99 atoms): 9 s on one H100.", "PBEsol points that relax a cluster, with the search for lower states, in the DFT code, 2 runs (99 atoms): 44 to 94 s each on one H100.", "r²SCAN+rVV10 points that relax a cluster, with the search for lower states, in the DFT code (99 atoms): 68 s on one H100.", "RPBE points that relax a cluster, with the search for lower states, in the DFT code (99 atoms): 40 s on one H100.", "PBEsol single points of a cluster lifted off its slab, with the search for lower states, in the DFT code (3 atoms): 9 s on one H100."]}